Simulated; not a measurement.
{"material": "I4/m Ta₄N₅(100) on Pnma MoO₃(100)", "family": "metals on semiconductors and insulators", "design": {"substrate": "MoO3", "film": "Ta4N5", "fit": 1}, "method": "One abrupt interface between two stoichiometric slabs in vacuum, at 0 K, with the film strained to the substrate. Each crystal was relaxed beforehand in r²SCAN+rVV10 in VASP. The learned potential PET-MAD ranked its faces and endings, and with D3 chose the arrangement, and but for a ferromagnet set the film's thinning and inner displacements and each slab's far face, which DFT holds as they are. r²SCAN+rVV10 in our DFT code (PAW, 480 eV, dipole correction) relaxed up to 6 Å on each side of the interface, and the same atoms of each slab alone, for up to three pairs of endings. The values are those of the pair with the highest work of separation less what its two cuts cost in the potential. Band edges are those of the unstrained bulk crystals in HSE06, plus any spin–orbit shift from r²SCAN in VASP, lined up by the atoms' potentials in each slab's middle, and followed to the interface along any field there.", "check_against_measurements": {"summary": "The barriers were compared with published measurements on 249 pairs, whatever face was measured and with a pair's two barriers related by its measured gap, and were 0.45 eV off for electrons and 0.53 for holes (root mean square), with the largest misses on wide gaps. Their differences between two substrates under one metal beat predicting none, though for electrons only narrowly without the gaps of over 5 eV, but those between two metals on one substrate didn't: they were 0.44 eV off against 0.38, though 70% of those measured at 0.2 eV or more had the right sign. The works were compared with those of 62 pairs, mostly from liquid drops on ceramics or glass and then raised by 28% (the median by which the solid metals' calculated surface energies exceed their liquids' measured surface tensions), and were 0.76 J/m² too high on average, most of all on nitrides, SiC and diamond, and their differences were worse than predicting none (1.04 against 0.54 J/m²). The dipole is unchecked. Where two metals' barriers were calculated to differ by 0.65 eV or more, the measured difference was typically a third of that, so a ranking of metals is the calculation's, and may not hold in real contacts. The 25 electron barriers that were calculated at 0.6 eV or less, with 1.5 eV or more for holes, were 0.5 eV too low on average. About a fifth of the library was added after this comparison: most of its magnets, ordered alloys and semimetals, every crystal of over 24 atoms, and those with Pr, Nd or a noble gas. Eleven electron barriers with those metals, seven of them Cr's, were then 0.77 eV off, or 0.43 without Cr on BN, which was 2.2 eV too low. Three more were stopped unfinished.", "properties": {"electron barrier": {"bar": "missed, with an error in a change of substrate of 0.63 eV, against a bar of 0.40 and 1.31 for predicting no change", "least_change_taken_as_resolved": "0.65 eV"}, "hole barrier": {"bar": "missed, with an error in a change of substrate of 0.80 eV, against a bar of 0.40 and 1.71 for predicting no change", "least_change_taken_as_resolved": "0.8 eV"}}, "failed": {"a barrier's change between two metals on one substrate": "an error of 0.44 eV, against a bar of 0.40 and 0.38 for predicting no change", "work of separation": "an error in a change of 1.04 J/m², against a bar of 0.45 and 0.54 for predicting no change"}}, "known_limit": "Against measurements of liquid metals on crystals with a gap, this method's works of separation did worse than predicting no change. They are those of ideal, clean faces, and can be many times the measured ones, above all on diamond, SiC and nitrides. Where a line on other endings gives only their values, their warnings weren't printed. Such an ending may have a field, charge in its bands, next to no gap or rearranged atoms, as about half of those in a test of junctions did.", "warnings": ["Nothing tests whether the two crystals would react, or whether this interface could be grown. Other faces, endings or oxygen contents can give very different values."], "caution": "Some of these results are doubtful; see the notes after them.", "substrate": {"formula": "MoO3", "space_group": "Pnma", "lattice_lengths_A": [13.616, 3.687, 3.901], "face": "(100)", "cells_in_the_ending": 1, "outer_planes_before_relaxing": "O, MoO at 1.8 Å, O at 2.2 Å", "hse06_gap_eV": 3.2, "spin_orbit_coupling_included": true, "bare_ionisation_energy_eV": 9.58, "bare_electron_affinity_eV": 6.37}, "film": {"formula": "Ta4N5", "space_group": "I4/m", "lattice_lengths_A": [6.849, 6.849, 4.263], "face": "(100)", "cells_in_the_ending": 1, "outer_planes_before_relaxing": "TaN, TaN at 0.8 Å, TaN at 1.4 Å, TaN at 2.1 Å", "bare_work_function_eV": 3.52}, "fit": "2 cells of Ta₄N₅(100) on 4 of MoO₃(100), with [011] along [001], in 57.5 Å² and 168 atoms; the film is strained by +3.4% and −4.7% in the plane and +0.7% along its normal", "values": {"electron_barrier_eV": 0.22, "hole_barrier_eV": 2.98, "work_of_separation_J_per_m2": 2.65, "shortest_distance_across_A": 1.8, "interface_dipole_eV": -3.08}, "standard_errors": {"electron_barrier_eV": 0.2, "hole_barrier_eV": 0.2}, "definitions": {"electron_barrier_eV": "The substrate's conduction edge less the Fermi level.", "hole_barrier_eV": "The Fermi level less the substrate's valence edge.", "work_of_separation_J_per_m2": "The energy to part the interface into two relaxed slabs, with the film still strained.", "shortest_distance_across_A": "The shortest distance between an atom of the substrate and one of the film.", "interface_dipole_eV": "How far joining raises the film's levels against the substrate's, from where a common vacuum level puts them.", "standard_errors": "Rough allowances for tied endings, a field in a slab or charge in r²SCAN's bands. They aren't statistical, and leave out the method's own error."}, "search": ["the learned potential PET-MAD, with D3's dispersion, relaxed 32 placings of 2 pairs of endings, and has a work of separation of 2.57 J/m² for this one", "MoO₃ ends, before relaxing and in one cell of its face, in O, MoO at 1.8 Å, O at 2.2 Å", "Ta₄N₅ ends, before relaxing and in one cell of its face, in TaN, TaN at 0.8 Å, TaN at 1.4 Å, TaN at 2.1 Å"], "other_endings": ["in the same DFT with Ta₄N₅ ending in N, TaN at 0.7 Å, TaN at 1.4 Å, TaN at 2.0 Å, which ranks 1.40 J/m² behind: electron barrier 0.24 eV, hole barrier 2.96 eV, dipole −2.30 eV and work of separation 1.25 J/m²"], "bonding": "shortest distance across 1.80 Å (Ta–O, the film's atom first); contacts within 1.17 times their covalent radii and 0.7 Å of both atoms' shortest: Ta–O 10.4 per nm² at 1.80–2.14 Å", "structure": {"cell_A": [[0.0, 7.803, 0.0], [-7.374, -3.901, 0.0], [0.0, 0.0, 48.0]], "symbols": "O Mo O O O O Mo O O Mo O O O O Mo O O Mo O O O O Mo O O Mo O O O O Mo O O Mo O O O O Mo O O Mo O O O O Mo O O Mo O O O O Mo O O Mo O O O O Mo O O Mo O O O O Mo O O Mo O O O O Mo O O Mo O O O O Mo O O Mo O O O O Mo O N N Ta N Ta Ta N Ta N N N Ta N Ta Ta N Ta N N N Ta N Ta Ta N Ta N N N Ta N Ta Ta N Ta N N N Ta N Ta Ta N Ta N N N Ta N Ta Ta N Ta N N N Ta N Ta Ta N Ta N N N Ta N Ta Ta N Ta N", "substrate_atoms": 96, "positions_from_the_learned_potential_A": [[-2.77, 0.11, 6.76], [-2.77, 0.28, 8.42], [-2.77, 2.02, 8.63], [-0.93, -0.02, 8.96], [-2.77, 3.9, 10.79], [-0.93, 1.88, 11.09], [-0.92, 3.61, 11.32], [-0.92, 3.77, 12.99], [-2.77, 1.82, 13.58], [-2.77, 1.65, 15.25], [-2.77, 3.82, 15.47], [-0.92, 1.95, 15.78], [-2.77, 1.95, 17.6], [-0.92, 0.08, 17.91], [-0.92, 2.25, 18.13], [-0.92, 2.08, 19.79], [-2.77, 0.13, 20.39], [-2.83, 0.26, 22.03], [-2.76, 2.02, 22.32], [-0.99, -0.01, 22.72], [-2.86, 4.01, 24.63], [-1.09, 1.87, 24.73], [-0.84, 3.59, 24.86], [-0.94, 3.81, 26.74], [-2.77, 4.01, 6.76], [-2.77, 4.18, 8.42], [-2.77, 5.92, 8.63], [-0.93, 3.89, 8.96], [-2.77, 0.0, 10.79], [-0.93, 5.78, 11.09], [-0.92, -0.29, 11.32], [-0.92, -0.13, 12.99], [-2.77, 5.72, 13.58], [-2.77, 5.55, 15.25], [-2.77, -0.08, 15.47], [-0.92, 5.85, 15.78], [-2.77, 5.85, 17.6], [-0.92, 3.98, 17.91], [-0.92, 6.15, 18.13], [-0.92, 5.99, 19.79], [-2.77, 4.04, 20.39], [-2.73, 4.16, 22.05], [-2.75, 5.92, 22.31], [-0.88, 3.92, 22.78], [-2.94, -0.33, 25.02], [-0.75, 5.78, 24.87], [-0.96, -0.29, 24.77], [-0.77, 0.1, 26.68], [-6.45, 4.01, 6.76], [-6.45, 4.18, 8.42], [-6.46, -1.89, 8.63], [-4.61, 3.89, 8.96], [-6.46, 0.0, 10.79], [-4.61, -2.02, 11.09], [-4.61, -0.29, 11.32], [-4.61, -0.13, 12.99], [-6.45, -2.08, 13.58], [-6.45, -2.25, 15.25], [-6.45, -0.08, 15.47], [-4.61, -1.95, 15.78], [-6.45, -1.95, 17.6], [-4.61, 3.98, 17.91], [-4.61, -1.65, 18.13], [-4.61, -1.82, 19.79], [-6.45, 4.04, 20.39], [-6.49, 4.18, 22.05], [-6.48, -1.87, 22.28], [-4.59, 3.9, 22.62], [-6.23, -0.29, 24.98], [-4.66, -1.55, 26.9], [-4.57, 0.04, 25.74], [-4.1, 0.94, 27.54], [-6.45, 0.11, 6.76], [-6.45, 0.28, 8.42], [-6.46, 2.02, 8.63], [-4.61, -0.02, 8.96], [-6.46, 3.9, 10.79], [-4.61, 1.88, 11.09], [-4.61, 3.61, 11.32], [-4.61, 3.77, 12.99], [-6.45, 1.82, 13.58], [-6.45, 1.65, 15.25], [-6.45, 3.82, 15.47], [-4.61, 1.95, 15.78], [-6.45, 1.95, 17.6], [-4.61, 0.08, 17.91], [-4.61, 2.25, 18.13], [-4.61, 2.08, 19.79], [-6.45, 0.13, 20.39], [-6.41, 0.27, 22.04], [-6.45, 2.02, 22.31], [-4.62, 0.0, 22.55], [-6.42, 4.03, 24.34], [-4.54, 1.72, 24.78], [-4.63, 3.48, 24.69], [-5.07, 3.43, 26.47], [-7.33, -1.23, 41.24], [-4.49, -1.94, 40.57], [-6.41, -2.76, 40.45], [-5.34, 3.21, 40.21], [-3.51, 4.25, 39.67], [-4.25, 1.52, 39.7], [-2.38, 2.48, 39.15], [-4.92, -1.29, 38.51], [-6.85, -2.11, 38.58], [-3.85, 4.81, 37.84], [-4.55, 2.04, 37.19], [-2.78, 3.14, 37.08], [-5.38, -0.58, 36.42], [-7.18, -1.62, 36.37], [-4.26, 5.44, 35.9], [-6.06, 4.4, 35.7], [-4.92, 2.57, 35.12], [-3.17, 3.72, 35.03], [-0.18, 2.88, 34.39], [-4.57, -1.86, 33.76], [-6.52, -2.65, 33.67], [-5.37, 3.31, 33.08], [-3.48, 4.21, 32.94], [-4.26, 1.55, 32.4], [-2.36, 2.42, 32.3], [-4.82, -1.38, 31.66], [-6.81, -2.2, 31.63], [-3.85, 4.86, 30.92], [-4.56, 2.0, 30.22], [-2.91, 3.27, 30.36], [-5.32, -0.65, 29.63], [-7.04, -1.81, 29.72], [-4.31, -2.24, 28.56], [-6.09, 4.47, 28.85], [-5.07, 2.8, 28.25], [-3.21, 3.75, 28.34], [-3.64, 0.72, 41.24], [-0.81, 0.02, 40.57], [-2.72, -0.81, 40.45], [-1.66, 5.16, 40.21], [-7.2, 2.3, 39.67], [-0.57, 3.47, 39.7], [-6.07, 0.53, 39.15], [-1.23, 0.66, 38.51], [-3.17, -0.16, 38.58], [-0.17, 6.76, 37.84], [-0.87, 3.99, 37.19], [-6.47, 1.19, 37.08], [-1.69, 1.37, 36.42], [-3.5, 0.34, 36.37], [-0.57, 7.39, 35.9], [-2.37, 6.36, 35.7], [-1.23, 4.52, 35.12], [-6.86, 1.77, 35.03], [-3.87, 0.93, 34.39], [-0.88, 0.09, 33.76], [-2.83, -0.7, 33.67], [-1.68, 5.25, 33.09], [-7.16, 2.26, 32.92], [-0.58, 3.49, 32.39], [-6.04, 0.47, 32.29], [-1.21, 0.52, 31.65], [-3.16, -0.18, 31.55], [-0.23, 6.77, 30.91], [-0.86, 3.92, 30.17], [-6.57, 1.33, 30.34], [-1.6, 1.28, 29.56], [-3.44, 0.28, 29.34], [-0.61, -0.29, 28.45], [-2.39, 6.44, 28.64], [-1.39, 4.73, 28.33], [-6.89, 1.79, 28.27]], "relaxed_positions_A": [[-2.77, 0.11, 6.76], [-2.77, 0.28, 8.42], [-2.77, 2.02, 8.63], [-0.93, -0.02, 8.96], [-2.77, 3.9, 10.79], [-0.93, 1.88, 11.09], [-0.92, 3.61, 11.32], [-0.92, 3.77, 12.99], [-2.77, 1.82, 13.58], [-2.77, 1.65, 15.25], [-2.77, 3.82, 15.47], [-0.92, 1.95, 15.78], [-2.77, 1.95, 17.6], [-0.92, 0.08, 17.91], [-0.92, 2.25, 18.13], [-0.92, 2.08, 19.79], [-2.77, 0.13, 20.39], [-2.82, 0.21, 22.04], [-2.73, 2.02, 22.32], [-0.98, 0.0, 22.77], [-2.85, 4.01, 24.66], [-1.1, 1.88, 24.78], [-0.83, 3.61, 24.9], [-0.95, 3.78, 26.78], [-2.77, 4.01, 6.76], [-2.77, 4.18, 8.42], [-2.77, 5.92, 8.63], [-0.93, 3.89, 8.96], [-2.77, 0.0, 10.79], [-0.93, 5.78, 11.09], [-0.92, -0.29, 11.32], [-0.92, -0.13, 12.99], [-2.77, 5.72, 13.58], [-2.77, 5.55, 15.25], [-2.77, -0.08, 15.47], [-0.92, 5.85, 15.78], [-2.77, 5.85, 17.6], [-0.92, 3.98, 17.91], [-0.92, 6.15, 18.13], [-0.92, 5.99, 19.79], [-2.77, 4.04, 20.39], [-2.71, 4.11, 22.05], [-2.72, 5.91, 22.31], [-0.86, 3.94, 22.84], [-2.98, -0.37, 25.06], [-0.76, 5.81, 24.9], [-0.97, -0.26, 24.78], [-0.83, 0.14, 26.75], [-6.45, 4.01, 6.76], [-6.45, 4.18, 8.42], [-6.46, -1.89, 8.63], [-4.61, 3.89, 8.96], [-6.46, 0.0, 10.79], [-4.61, -2.02, 11.09], [-4.61, -0.29, 11.32], [-4.61, -0.13, 12.99], [-6.45, -2.08, 13.58], [-6.45, -2.25, 15.25], [-6.45, -0.08, 15.47], [-4.61, -1.95, 15.78], [-6.45, -1.95, 17.6], [-4.61, 3.98, 17.91], [-4.61, -1.65, 18.13], [-4.61, -1.82, 19.79], [-6.45, 4.04, 20.39], [-6.47, 4.14, 22.06], [-6.5, -1.87, 22.28], [-4.58, 3.95, 22.6], [-6.24, -0.33, 25.02], [-4.64, -1.53, 26.97], [-4.57, 0.09, 25.76], [-4.16, 0.95, 27.66], [-6.45, 0.11, 6.76], [-6.45, 0.28, 8.42], [-6.46, 2.02, 8.63], [-4.61, -0.02, 8.96], [-6.46, 3.9, 10.79], [-4.61, 1.88, 11.09], [-4.61, 3.61, 11.32], [-4.61, 3.77, 12.99], [-6.45, 1.82, 13.58], [-6.45, 1.65, 15.25], [-6.45, 3.82, 15.47], [-4.61, 1.95, 15.78], [-6.45, 1.95, 17.6], [-4.61, 0.08, 17.91], [-4.61, 2.25, 18.13], [-4.61, 2.08, 19.79], [-6.45, 0.13, 20.39], [-6.41, 0.23, 22.05], [-6.45, 2.03, 22.31], [-4.61, 0.03, 22.56], [-6.41, 4.02, 24.35], [-4.54, 1.74, 24.8], [-4.63, 3.5, 24.69], [-5.12, 3.41, 26.48], [-7.35, -1.21, 41.28], [-4.51, -1.92, 40.62], [-6.43, -2.74, 40.49], [-5.37, 3.23, 40.25], [-3.53, 4.27, 39.71], [-4.28, 1.54, 39.74], [-2.4, 2.5, 39.2], [-4.94, -1.27, 38.55], [-6.88, -2.09, 38.62], [-3.88, 4.83, 37.88], [-4.57, 2.06, 37.23], [-2.8, 3.16, 37.13], [-5.4, -0.56, 36.47], [-7.2, -1.6, 36.42], [-4.28, 5.46, 35.94], [-6.08, 4.42, 35.74], [-4.94, 2.59, 35.16], [-3.19, 3.74, 35.07], [-0.2, 2.9, 34.44], [-4.59, -1.84, 33.8], [-6.54, -2.64, 33.71], [-5.39, 3.33, 33.15], [-3.51, 4.27, 32.91], [-4.29, 1.57, 32.44], [-2.37, 2.42, 32.34], [-4.88, -1.36, 31.74], [-6.87, -2.14, 31.65], [-3.92, 4.91, 30.92], [-4.58, 2.05, 30.26], [-2.93, 3.3, 30.42], [-5.37, -0.61, 29.69], [-7.08, -1.74, 29.73], [-4.34, -2.22, 28.63], [-6.13, 4.49, 28.88], [-5.09, 2.8, 28.23], [-3.25, 3.77, 28.35], [-3.66, 0.74, 41.28], [-0.83, 0.03, 40.62], [-2.74, -0.79, 40.49], [-1.68, 5.18, 40.25], [-7.22, 2.32, 39.71], [-0.59, 3.49, 39.74], [-6.09, 0.54, 39.2], [-1.25, 0.68, 38.55], [-3.19, -0.14, 38.62], [-0.19, 6.78, 37.88], [-0.89, 4.01, 37.23], [-6.49, 1.21, 37.13], [-1.71, 1.39, 36.47], [-3.52, 0.35, 36.42], [-0.59, 7.41, 35.94], [-2.39, 6.37, 35.74], [-1.25, 4.54, 35.16], [-6.88, 1.79, 35.07], [-3.89, 0.95, 34.44], [-0.91, 0.11, 33.8], [-2.85, -0.69, 33.71], [-1.69, 5.27, 33.16], [-7.2, 2.31, 32.89], [-0.61, 3.51, 32.43], [-6.06, 0.48, 32.34], [-1.24, 0.53, 31.69], [-3.23, -0.12, 31.56], [-0.24, 6.83, 30.89], [-0.9, 3.98, 30.22], [-6.57, 1.35, 30.39], [-1.64, 1.33, 29.58], [-3.44, 0.33, 29.43], [-0.65, -0.28, 28.49], [-2.41, 6.44, 28.75], [-1.41, 4.7, 28.36], [-6.95, 1.84, 28.29]], "largest_force_eV_per_A": 0.046}, "notes_on_the_results": {"warnings": ["The Fermi level has reached r²SCAN's own conduction band, whose carriers hold it back, so the barriers are less sure. The edges are read just behind the relaxed atoms.", "The interface has rearranged, moving an atom of O in MoO₃ by 2.3 Å. The work includes that, and another search could end elsewhere."]}, "run_times": ["structure search with the learned potential PET-MAD and D3 (168 atoms): 597 s on 16 vCPUs (AMD EPYC).", "r²SCAN+rVV10 potentials and edges of a bulk crystal in our DFT code (16 atoms): 6 s on 16 vCPUs (AMD EPYC).", "HSE06 band edges of a bulk crystal in our DFT code (16 atoms): 13 s on 16 vCPUs (Intel Xeon).", "r²SCAN+rVV10 relaxation of a slab in our DFT code, 6 runs (72 to 168 atoms): 101 to 822 s each on 16 vCPUs (AMD EPYC, Intel Xeon).", "r²SCAN+rVV10 single point of a slab in our DFT code, 2 runs (168 atoms): 157 to 176 s each on 60 vCPUs (AMD EPYC).", "r²SCAN+rVV10 single point of a slab in our DFT code, 3 runs (72 to 96 atoms): 83 to 93 s each on 16 vCPUs (AMD EPYC)."]}